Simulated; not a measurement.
{"material": "P6₃/mmc Hf₂S(0001) on Fm-3m LiF(100)", "family": "metals on semiconductors and insulators", "design": {"substrate": "LiF", "film": "Hf2S", "fit": 1}, "method": "One abrupt interface between two stoichiometric slabs in vacuum, at 0 K, with the film strained to the substrate. Indices are on the axes of each space group's standard setting. Each crystal was relaxed beforehand in r²SCAN+rVV10 in VASP. The learned potential PET-MAD ranked its faces and endings, and with D3 chose the arrangement, and but for magnetic metals and some other magnets set the film's thinning and inner displacements and each slab's far face, which DFT holds as they are. r²SCAN+rVV10 in our DFT code (PAW, 480 eV, dipole correction) relaxed up to 6 Å on each side of the interface, and the same atoms of each slab alone, for up to three pairs of endings. The values are those of the pair with the highest work of separation less the cost of its two cuts, which is the potential's less what the bare slabs gain in DFT. Band edges are those of the unstrained bulk crystals in HSE06, plus any spin–orbit shift from r²SCAN in VASP, lined up by the atoms' potentials in each slab's middle, and followed to the interface along any field there.", "check_against_measurements": {"summary": "The barriers were compared with published measurements on 249 pairs, whatever face was measured and with a pair's two barriers related by its measured gap, and were 0.45 eV off for electrons and 0.53 for holes (root mean square), with the largest misses on wide gaps. Their differences between two substrates under one metal beat predicting none, though for electrons only narrowly without the gaps of over 5 eV, but those between two metals on one substrate didn't: they were 0.44 eV off against 0.38, though 70% of those measured at 0.2 eV or more had the right sign. The works were compared with those of 62 pairs, mostly from liquid drops on ceramics or glass and then raised by 28% (the median by which the solid metals' calculated surface energies exceed their liquids' measured surface tensions), and were 0.76 J/m² too high on average, most of all on nitrides, SiC and diamond, and their differences were worse than predicting none (1.04 against 0.54 J/m²). The dipole is unchecked. Where two metals' barriers were calculated to differ by 0.65 eV or more, the measured difference was typically a third of that, so a ranking of metals is the calculation's, and may not hold in real contacts. The 25 electron barriers that were calculated at 0.6 eV or less, with 1.5 eV or more for holes, were 0.5 eV too low on average. About a fifth of the library was added after this comparison: most of its magnets, ordered alloys and semimetals, every crystal of over 24 atoms, and those with Pr, Nd or a noble gas. Eleven electron barriers with those metals, seven of them Cr's, were then 0.77 eV off, or 0.43 without Cr on BN, which was 2.2 eV too low. Three more were stopped unfinished.", "properties": {"electron barrier": {"bar": "missed, with an error in a change of substrate of 0.63 eV, against a bar of 0.40 and 1.31 for predicting no change", "least_change_taken_as_resolved": "0.65 eV"}, "hole barrier": {"bar": "missed, with an error in a change of substrate of 0.80 eV, against a bar of 0.40 and 1.71 for predicting no change", "least_change_taken_as_resolved": "0.8 eV"}}, "failed": {"a barrier's change between two metals on one substrate": "an error of 0.44 eV, against a bar of 0.40 and 0.38 for predicting no change", "work of separation": "an error in a change of 1.04 J/m², against a bar of 0.45 and 0.54 for predicting no change"}}, "known_limit": "Against measurements of liquid metals on crystals with a gap, this method's works of separation did worse than predicting no change. They are those of ideal, clean faces, and can be many times the measured ones, above all on diamond, SiC and nitrides. Our DFT code often warns that a k-mesh, which is shifted off Γ, lacks the crystal's symmetry. For 107 bulk crystals with that warning, the HSE06 gaps were within 0.1 eV of VASP's. Its effect on the slabs is untested.", "warnings": ["Nothing tests how far the two crystals would react in time, or whether this interface could be grown. Other faces, endings or oxygen contents can give very different values."], "substrate": {"formula": "LiF", "space_group": "Fm-3m", "lattice_lengths_A": [3.966, 3.966, 3.966], "face": "(100)", "cells_in_the_ending": 1, "outer_planes_before_relaxing": "LiF, LiF at 2.0 Å", "on_the_relaxed_bare_face": "each element's outermost atom lies at a depth of 0.0 Å for F and 0.1 Å for Li", "hse06_gap_eV": 11.85, "r2scan_rvv10_gap_without_spin_orbit_coupling_eV": 10.43, "spin_orbit_coupling_included": false, "bare_ionisation_energy_eV": 9.3, "bare_electron_affinity_eV": -2.55}, "film": {"formula": "Hf2S", "space_group": "P6_3/mmc", "lattice_lengths_A": [3.366, 3.366, 11.71], "face": "(0001)", "cells_in_the_ending": 1, "outer_planes_before_relaxing": "Hf, Hf at 2.3 Å", "on_the_relaxed_bare_face": "each element's outermost atom lies at a depth of 0.0 Å for Hf and 4.1 Å for S", "note": "The lattice lengths are the unstrained crystal's, and the bare levels the strained film's.", "bare_work_function_eV": 4.56}, "fit": "5 cells of Hf₂S(0001) on 6 of LiF(100), with [1-100] along [011], in 47.2 Å² and 138 atoms; the film is strained by +0.0% and −3.8% in the plane and +1.1% along its normal", "values": {"electron_barrier_eV": 4.89, "hole_barrier_eV": 6.96, "work_of_separation_J_per_m2": 0.44, "shortest_distance_across_A": 2.16, "interface_dipole_eV": 2.21}, "standard_errors": {}, "definitions": {"electron_barrier_eV": "The substrate's conduction edge less the Fermi level.", "hole_barrier_eV": "The Fermi level less the substrate's valence edge.", "work_of_separation_J_per_m2": "The energy to part the interface into two relaxed slabs, with the film still strained.", "shortest_distance_across_A": "The shortest distance between an atom of the substrate and one of the film.", "interface_dipole_eV": "How far joining raises the film's levels against the substrate's, from where a common vacuum level puts them."}, "search": ["the learned potential PET-MAD, with D3's dispersion, relaxed 32 placings of 2 pairs of endings, and has a work of separation of 1.10 J/m² for this one", "LiF ends, before relaxing and in one cell of its face, in LiF, LiF at 2.0 Å", "Hf₂S ends, before relaxing and in one cell of its face, in Hf, Hf at 2.3 Å"], "other_endings": ["in the same DFT with Hf₂S ending in S, Hf at 1.8 Å, which ranks 0.11 J/m² behind: electron barrier 8.73 eV, hole barrier 3.12 eV, dipole −0.12 eV and work of separation 0.29 J/m², with a bare work function of 6.07 eV for Hf₂S and S–Li nearest across (its joined cell's furthest atom, of S, moved 0.15 Å)"], "bonding": "shortest distance across 2.16 Å (Hf–F, the film's atom first); contacts within 1.17 times their covalent radii and 0.7 Å of both atoms' shortest: Hf–F 2.1 per nm² at 2.16 Å, Hf–Li 14.8 per nm² at 3.42–3.52 Å", "structure": {"cell_A": [[-5.609, 0.0, 0.0], [-2.805, -8.414, 0.0], [0.0, 0.0, 43.2]], "symbols": "Li F Li F Li F Li F Li F Li F Li F Li F Li F Li F Li F Li F Li F Li F Li F Li F Li F Li F Li F Li F Li F Li F Li F Li F Li F Li F Li F Li F Li F Li F Li F Li F Li F Li F Li F Li F Li F Li F Li F Li F Li F Li F Li F Li F Li F Li F Li F Li F Li F Li F Li F Li F Li F Li F S Hf Hf S Hf Hf S Hf Hf S Hf Hf S Hf Hf S Hf Hf S Hf Hf S Hf Hf S Hf Hf S Hf Hf", "substrate_atoms": 108, "positions_from_the_learned_potential_A": [[-5.61, -5.61, 7.36], [-4.2, -4.21, 7.28], [-4.2, -4.21, 9.29], [-5.61, -5.61, 9.3], [-5.61, -5.61, 11.29], [-4.21, -4.21, 11.29], [-4.21, -4.21, 13.28], [-5.61, -5.61, 13.28], [-5.61, -5.61, 15.26], [-4.21, -4.21, 15.26], [-4.21, -4.21, 17.24], [-5.61, -5.61, 17.24], [-5.6, -5.61, 19.16], [-4.21, -4.21, 19.3], [-4.2, -4.23, 21.23], [-5.66, -5.6, 21.34], [-5.55, -5.63, 23.26], [-4.21, -4.27, 23.27], [-5.61, -2.81, 7.36], [-4.2, -1.4, 7.28], [-4.2, -1.4, 9.29], [-5.61, -2.81, 9.3], [-5.61, -2.8, 11.29], [-4.21, -1.4, 11.29], [-4.21, -1.4, 13.28], [-5.61, -2.8, 13.28], [-5.61, -2.8, 15.26], [-4.21, -1.4, 15.26], [-4.21, -1.4, 17.24], [-5.61, -2.8, 17.24], [-5.61, -2.8, 19.16], [-4.21, -1.41, 19.26], [-4.2, -1.41, 21.11], [-5.6, -2.8, 21.32], [-5.6, -2.79, 23.19], [-4.19, -1.54, 23.61], [-2.8, -5.61, 7.36], [-7.01, -4.21, 7.28], [-7.01, -4.21, 9.29], [-2.8, -5.61, 9.3], [-2.8, -5.61, 11.29], [-1.4, -4.21, 11.29], [-1.4, -4.21, 13.28], [-2.8, -5.61, 13.28], [-2.8, -5.61, 15.26], [-7.01, -4.21, 15.26], [-1.4, -4.21, 17.24], [-2.8, -5.61, 17.24], [-2.81, -5.61, 19.16], [-1.4, -4.2, 19.26], [-1.4, -4.2, 21.12], [-2.76, -5.6, 21.35], [-2.88, -5.65, 23.27], [-1.38, -3.99, 23.65], [-2.8, -2.81, 7.36], [-1.4, -1.4, 7.28], [-1.4, -1.4, 9.29], [-2.8, -2.81, 9.3], [-2.8, -2.8, 11.29], [-1.4, -1.4, 11.29], [-1.4, -1.4, 13.28], [-2.8, -2.8, 13.28], [-2.8, -2.8, 15.26], [-1.4, -1.4, 15.26], [-1.4, -1.4, 17.24], [-2.8, -2.8, 17.24], [-2.81, -2.81, 19.16], [-1.4, -1.4, 19.3], [-1.4, -1.39, 21.22], [-2.8, -2.8, 21.32], [-2.8, -2.8, 23.2], [-1.4, -1.34, 23.24], [-2.8, -0.0, 7.36], [-4.2, -7.01, 7.28], [-4.2, -7.01, 9.29], [-2.8, -0.0, 9.3], [-2.8, 0.0, 11.29], [-4.21, -7.01, 11.29], [-4.21, -7.01, 13.28], [-2.8, 0.0, 13.28], [-2.8, 0.0, 15.26], [-4.21, -7.01, 15.26], [-4.21, -7.01, 17.24], [-2.8, 0.0, 17.24], [-5.6, -8.41, 19.16], [-4.21, -7.01, 19.31], [-4.21, -7.02, 21.22], [-2.86, -0.01, 21.33], [-5.57, -8.4, 23.23], [-4.22, -7.03, 23.18], [-5.61, -0.0, 7.36], [-7.01, -7.01, 7.28], [-7.01, -7.01, 9.29], [-5.61, -0.0, 9.3], [0.0, 0.0, 11.29], [-7.01, -7.01, 11.29], [-7.01, -7.01, 13.28], [0.0, 0.0, 13.28], [0.0, 0.0, 15.26], [-7.01, -7.01, 15.26], [-7.01, -7.01, 17.24], [0.0, 0.0, 17.24], [-2.81, -8.41, 19.16], [-7.01, -7.01, 19.26], [-7.01, -7.0, 21.13], [-5.56, -0.0, 21.33], [-2.86, -8.4, 23.24], [-7.0, -6.96, 23.6], [-5.1, -0.17, 35.92], [-1.38, -0.17, 34.35], [-6.09, -1.85, 31.93], [-5.19, -0.18, 30.13], [-6.08, -1.88, 28.33], [-1.36, -0.14, 26.1], [-2.29, -1.86, 35.92], [-4.19, -1.85, 34.35], [-3.29, -3.53, 31.93], [-2.37, -1.84, 30.13], [-3.27, -3.5, 28.36], [-4.18, -1.76, 25.9], [-2.29, -5.22, 35.92], [-4.19, -5.22, 34.35], [-3.29, -6.9, 31.93], [-2.38, -5.2, 30.14], [-3.28, -6.9, 28.41], [-4.15, -5.19, 26.12], [-5.1, -3.54, 35.92], [-1.38, -3.53, 34.35], [-6.09, -5.22, 31.93], [-5.18, -3.54, 30.13], [-6.12, -5.23, 28.34], [-1.4, -3.65, 25.89], [-5.1, -6.9, 35.92], [-6.99, -6.9, 34.35], [-3.29, -0.17, 31.93], [-5.2, -6.9, 30.14], [-3.31, -0.16, 28.35], [-7.05, -6.93, 25.89]], "relaxed_positions_A": [[-5.61, -5.61, 7.36], [-4.2, -4.21, 7.28], [-4.2, -4.21, 9.29], [-5.61, -5.61, 9.3], [-5.61, -5.61, 11.29], [-4.21, -4.21, 11.29], [-4.21, -4.21, 13.28], [-5.61, -5.61, 13.28], [-5.61, -5.61, 15.26], [-4.21, -4.21, 15.26], [-4.21, -4.21, 17.24], [-5.61, -5.61, 17.24], [-5.6, -5.6, 19.23], [-4.2, -4.22, 19.23], [-4.2, -4.2, 21.2], [-5.63, -5.64, 21.23], [-5.56, -5.53, 23.21], [-4.2, -4.21, 23.11], [-5.61, -2.81, 7.36], [-4.2, -1.4, 7.28], [-4.2, -1.4, 9.29], [-5.61, -2.81, 9.3], [-5.61, -2.8, 11.29], [-4.21, -1.4, 11.29], [-4.21, -1.4, 13.28], [-5.61, -2.8, 13.28], [-5.61, -2.8, 15.26], [-4.21, -1.4, 15.26], [-4.21, -1.4, 17.24], [-5.61, -2.8, 17.24], [-5.6, -2.8, 19.23], [-4.2, -1.39, 19.23], [-4.2, -1.41, 21.24], [-5.6, -2.8, 21.19], [-5.6, -2.81, 23.21], [-4.2, -1.4, 23.21], [-2.8, -5.61, 7.36], [-7.01, -4.21, 7.28], [-7.01, -4.21, 9.29], [-2.8, -5.61, 9.3], [-2.8, -5.61, 11.29], [-1.4, -4.21, 11.29], [-1.4, -4.21, 13.28], [-2.8, -5.61, 13.28], [-2.8, -5.61, 15.26], [-7.01, -4.21, 15.26], [-1.4, -4.21, 17.24], [-2.8, -5.61, 17.24], [-2.81, -5.6, 19.23], [-1.4, -4.21, 19.23], [-1.4, -4.19, 21.23], [-2.77, -5.64, 21.23], [-2.84, -5.53, 23.23], [-1.4, -4.2, 23.16], [-2.8, -2.81, 7.36], [-1.4, -1.4, 7.28], [-1.4, -1.4, 9.29], [-2.8, -2.81, 9.3], [-2.8, -2.8, 11.29], [-1.4, -1.4, 11.29], [-1.4, -1.4, 13.28], [-2.8, -2.8, 13.28], [-2.8, -2.8, 15.26], [-1.4, -1.4, 15.26], [-1.4, -1.4, 17.24], [-2.8, -2.8, 17.24], [-2.8, -2.8, 19.23], [-1.4, -1.39, 19.23], [-1.39, -1.41, 21.21], [-2.8, -2.8, 21.18], [-2.79, -2.8, 23.2], [-1.39, -1.4, 23.1], [-2.8, -0.0, 7.36], [-4.2, -7.01, 7.28], [-4.2, -7.01, 9.29], [-2.8, -0.0, 9.3], [-2.8, 0.0, 11.29], [-4.21, -7.01, 11.29], [-4.21, -7.01, 13.28], [-2.8, 0.0, 13.28], [-2.8, 0.0, 15.26], [-4.21, -7.01, 15.26], [-4.21, -7.01, 17.24], [-2.8, 0.0, 17.24], [-5.6, -8.42, 19.23], [-4.2, -7.01, 19.24], [-4.2, -7.01, 21.25], [-2.83, 0.03, 21.24], [-5.55, -8.48, 23.22], [-4.2, -7.01, 23.17], [-5.61, -0.0, 7.36], [-7.01, -7.01, 7.28], [-7.01, -7.01, 9.29], [-5.61, -0.0, 9.3], [0.0, 0.0, 11.29], [-7.01, -7.01, 11.29], [-7.01, -7.01, 13.28], [0.0, 0.0, 13.28], [0.0, 0.0, 15.26], [-7.01, -7.01, 15.26], [-7.01, -7.01, 17.24], [0.0, 0.0, 17.24], [-2.8, -8.42, 19.23], [-7.01, -7.01, 19.2], [-7.01, -7.01, 21.09], [-5.57, 0.03, 21.24], [-2.84, -8.49, 23.25], [-7.02, -6.98, 23.79], [-5.14, -0.21, 36.2], [-1.43, -0.21, 34.63], [-6.14, -1.89, 32.21], [-5.22, -0.2, 30.43], [-6.14, -1.92, 28.68], [-1.41, -0.26, 26.38], [-2.34, -1.89, 36.2], [-4.23, -1.89, 34.63], [-3.33, -3.57, 32.21], [-2.43, -1.87, 30.43], [-3.34, -3.53, 28.66], [-4.28, -1.81, 26.28], [-2.34, -5.26, 36.2], [-4.23, -5.25, 34.63], [-3.33, -6.93, 32.21], [-2.42, -5.26, 30.43], [-3.29, -6.93, 28.63], [-4.25, -5.18, 26.37], [-5.14, -3.57, 36.2], [-1.43, -3.57, 34.63], [-6.14, -5.25, 32.21], [-5.23, -3.58, 30.44], [-6.16, -5.29, 28.64], [-1.43, -3.63, 26.32], [-5.14, -6.94, 36.2], [-7.04, -6.94, 34.63], [-3.33, -0.2, 32.21], [-5.23, -6.94, 30.42], [-3.36, -0.17, 28.63], [-7.07, -6.94, 25.95]], "largest_force_eV_per_A": 0.051}, "run_times": ["structure search with the learned potential PET-MAD and D3 (138 atoms): 121 s on 16 vCPUs (Intel Xeon).", "r²SCAN+rVV10 potentials and edges of a bulk crystal in our DFT code (2 atoms): 4 s on 16 vCPUs (AMD EPYC).", "HSE06 band edges of a bulk crystal in our DFT code (2 atoms): 4 s on 16 vCPUs (AMD EPYC).", "r²SCAN+rVV10 relaxation of a slab in our DFT code (138 atoms): 2,107 s on 16 vCPUs (Intel Xeon).", "r²SCAN+rVV10 single point of a slab in our DFT code, 5 runs (30 to 138 atoms): 22 to 534 s each on 16 vCPUs (Intel Xeon).", "r²SCAN+rVV10 relaxation of a slab in our DFT code, 4 runs (30 to 138 atoms): 41 to 480 s each on 16 vCPUs (Intel Xeon)."]}